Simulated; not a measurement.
{"material": "amorphous Ge₃₀Sb₉Se₃₁.₇Te₂₉.₃", "family": "chalcogenide glasses", "design": {"Ge": 30, "As": 0, "Sb": 9, "Si": 0, "Ga": 0, "chalcogens": {"Se": 52, "Te": 48}}, "nominal_atomic_percent": {"Ge": 30, "Sb": 9, "Se": 31.72, "Te": 29.28}, "method": "One small cell of this glass, which a learned potential quenched from the melt. r²SCAN-D3 in the DFT code relaxed the atoms without spin, in a cell whose volume the potential had set, and HSE06 was run on the result. A gap lies between a cell's highest filled and lowest empty levels at Γ. The gap without tail states leaves about four orbitals per hundred atoms out of each band. The formation energy is from the elements' crystals, with no correction. The quench is many orders of magnitude faster than any real melt's, and the glass has no hydrogen or pores, so a deposited film may be denser or lighter. This composition may crystallise or unmix when it is really melted. In tests r²SCAN-D3 lowered the potential's resting cells by 20 to 75 meV/atom, so the potential's structures are approximate.", "check_against_measurements": "None of these values has been checked against measurements.", "atoms_in_the_cell": {"Ge": 25, "Sb": 8, "Se": 26, "Te": 24}, "shows_crystalline_order": false, "formation_energy_ev_per_atom": -0.078, "r2scan_gap_ev": 0.793, "r2scan_gap_without_tail_states_ev": 1.269, "hse06_gap_ev": 1.101, "hse06_gap_without_tail_states_ev": 1.655, "relaxation": {"converged": true, "steps": 16, "energy_change_ev": -2.3, "largest_force_left_ev_per_angstrom": 0.059}, "structure_from_the_learned_potential": {"cubic_cell_side_angstrom": 13.838, "positions_angstrom": {"Ge": [[8.403, 0.812, 3.25], [7.249, 5.313, 13.271], [12.028, 4.862, 7.307], [0.168, 12.155, 5.698], [2.232, 0.325, 9.385], [11.865, 0.236, 0.612], [11.188, 10.215, 0.238], [0.755, 9.624, 2.97], [0.76, 10.288, 10.81], [1.303, 13.177, 3.013], [5.178, 10.082, 12.674], [2.4, 8.223, 10.992], [8.022, 0.613, 6.857], [11.35, 2.033, 9.077], [0.051, 2.554, 9.638], [7.202, 6.473, 6.478], [1.316, 4.769, 9.588], [4.59, 6.161, 8.653], [2.762, 7.205, 4.401], [12.728, 12.418, 11.315], [10.04, 3.457, 5.242], [13.155, 2.203, 1.821], [8.738, 9.018, 0.696], [4.306, 12.156, 10.443], [7.763, 2.16, 13.3]], "Sb": [[10.17, 11.646, 7.704], [4.501, 10.096, 5.496], [8.879, 13.603, 12.61], [6.394, 3.982, 2.902], [13.064, 6.423, 3.575], [11.461, 8.265, 10.529], [8.769, 10.031, 4.493], [2.505, 3.944, 2.245]], "Se": [[11.855, 2.469, 6.554], [9.598, 13.237, 5.55], [2.18, 11.216, 1.949], [4.184, 3.226, 4.05], [4.793, 5.784, 6.334], [13.164, 12.127, 13.785], [4.515, 0.653, 10.01], [11.616, 5.668, 1.557], [10.63, 5.78, 5.527], [12.844, 12.948, 3.686], [1.011, 6.267, 11.418], [10.219, 2.555, 3.081], [13.343, 9.201, 9.022], [2.181, 13.415, 5.212], [1.378, 7.415, 2.127], [11.169, 0.918, 12.203], [9.072, 4.006, 0.247], [1.36, 1.747, 7.744], [3.456, 11.772, 12.637], [0.873, 0.902, 11.257], [4.646, 8.47, 3.521], [4.151, 7.929, 12.664], [10.764, 9.614, 6.132], [3.384, 8.196, 8.793], [5.528, 5.655, 1.065], [3.66, 4.233, 9.664]], "Te": [[11.991, 9.544, 2.782], [5.787, 12.31, 4.213], [12.896, 8.425, 12.934], [6.416, 3.541, 11.551], [12.709, 12.851, 7.912], [1.018, 9.562, 5.578], [0.338, 3.706, 4.085], [6.442, 10.713, 10.448], [8.92, 0.628, 9.303], [1.849, 1.242, 1.263], [7.092, 6.37, 9.207], [13.161, 4.267, 0.123], [6.596, 10.584, 0.973], [9.638, 12.85, 1.52], [0.602, 5.853, 7.299], [8.264, 7.553, 12.375], [8.778, 7.632, 2.974], [6.138, 1.506, 1.417], [7.673, 3.126, 6.206], [5.6, 13.472, 6.719], [2.327, 11.575, 8.755], [10.767, 4.634, 9.574], [7.014, 9.327, 6.691], [10.361, 10.845, 11.113]]}}, "structure_relaxed_by_dft": {"cubic_cell_side_angstrom": 13.838, "positions_angstrom": {"Ge": [[8.439, 0.836, 3.416], [7.242, 5.325, 13.135], [12.028, 4.657, 7.577], [0.074, 12.039, 5.584], [2.534, 0.519, 9.472], [11.83, 0.343, 0.415], [11.07, 10.249, 0.064], [0.733, 9.565, 2.862], [0.189, 9.764, 11.131], [1.347, 13.087, 3.015], [5.313, 10.244, 12.752], [2.264, 8.288, 11.271], [7.913, 0.43, 6.778], [11.313, 1.864, 9.439], [0.171, 2.568, 9.756], [7.393, 6.795, 6.483], [1.384, 4.799, 9.776], [4.618, 6.443, 8.8], [3.12, 6.768, 4.477], [12.998, 12.169, 11.108], [10.086, 3.317, 5.421], [12.964, 1.985, 2.132], [8.885, 8.787, 0.934], [4.664, 12.267, 10.401], [7.335, 2.158, 13.442]], "Sb": [[10.309, 11.51, 7.749], [4.682, 9.955, 5.28], [8.568, 13.71, 12.682], [6.366, 4.262, 2.632], [12.935, 6.543, 3.367], [11.105, 8.203, 10.164], [9.106, 9.835, 4.476], [2.087, 4.089, 1.926]], "Se": [[11.834, 2.321, 6.753], [9.511, 13.268, 5.328], [2.16, 11.15, 1.832], [3.939, 4.36, 3.867], [4.874, 6.616, 6.44], [13.103, 12.217, 13.593], [4.947, 0.707, 9.714], [11.528, 5.571, 1.415], [10.758, 5.592, 5.745], [12.859, 12.899, 3.565], [1.339, 6.125, 11.761], [10.285, 2.56, 3.2], [13.367, 8.722, 9.063], [2.128, 13.248, 5.248], [1.28, 7.364, 1.996], [10.688, 1.336, 12.281], [8.702, 3.913, 0.582], [1.502, 1.79, 7.809], [4.125, 12.318, 12.723], [1.396, 1.218, 11.416], [4.755, 8.26, 3.348], [3.908, 8.341, 13.006], [10.974, 9.345, 6.245], [3.212, 8.357, 9.076], [5.43, 5.796, 0.772], [3.707, 4.373, 9.376]], "Te": [[11.965, 9.512, 2.526], [5.759, 12.185, 3.907], [12.412, 8.157, 12.693], [6.726, 3.555, 11.311], [12.909, 12.674, 7.908], [0.852, 9.5, 5.475], [0.338, 3.988, 4.074], [6.536, 10.486, 10.441], [8.787, 0.247, 9.198], [1.744, 1.181, 1.276], [7.173, 6.371, 9.182], [13.066, 3.931, 0.206], [6.837, 10.553, 0.98], [9.574, 13.007, 1.464], [0.54, 5.672, 7.412], [8.346, 7.57, 12.47], [8.679, 7.279, 3.203], [5.624, 1.75, 1.536], [7.629, 2.976, 6.142], [5.478, 13.392, 6.418], [2.458, 11.764, 9.066], [10.689, 4.573, 9.773], [7.279, 9.587, 6.622], [10.47, 10.99, 10.731]]}}, "run_times": ["a learned potential's quench at 0.5 K/ps in LAMMPS, 4 melts to a run, 4 runs (400 atoms): 5,819 to 9,123 s each on 4 vCPUs (AMD EPYC).", "a learned potential's quench of 6 small cells in LAMMPS (83 atoms): 217 s on 4 vCPUs (AMD EPYC).", "r²SCAN-D3 relaxation, 6 runs (77 to 83 atoms): 129 to 403 s each on 16 vCPUs (AMD EPYC, Intel Xeon).", "r²SCAN-D3 single point, 6 runs (77 to 83 atoms): 10 to 34 s each on 16 vCPUs (AMD EPYC, Intel Xeon).", "HSE06 single point, 6 runs (77 to 83 atoms): 33 to 64 s each on 16 vCPUs (AMD EPYC, Intel Xeon)."]}